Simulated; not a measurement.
{"material": "P2₁/m Zn₃Mo₂O₉(001) on Fddd RuAl₂(001)", "family": "junctions of semiconductors and insulators", "design": {"substrate": "RuAl2", "film": "Zn3Mo2O9", "fit": 1}, "method": "One abrupt interface between two stoichiometric slabs in vacuum, at 0 K, with the film strained to the substrate. Indices are on the axes of each space group's standard setting. Each crystal was relaxed beforehand in r²SCAN+rVV10 in VASP. The learned potential PET-MAD ranked its faces and endings, and with D3 chose the arrangement, and but for magnetic metals and some other magnets set the film's thinning and inner displacements and each slab's far face, which DFT holds as they are. r²SCAN+rVV10 in our DFT code (PAW, 480 eV, dipole correction) relaxed up to 6 Å on each side of the interface, and the same atoms of each slab alone, for up to three pairs of endings. The values are those of the pair with the highest work of separation less the cost of its two cuts, which is the potential's less what the bare slabs gain in DFT. Band edges are those of the unstrained bulk crystals in HSE06, plus any spin–orbit shift from r²SCAN in VASP, lined up by the atoms' potentials in each slab's middle, and followed to the interface along any field there.", "check_against_measurements": {"summary": "The valence offsets were compared with published measurements on 103 pairs, whatever face was measured, and the conduction offsets on 40, many of them derived from measured gaps. They were 0.91 and 0.93 eV off (root mean square). Half of the valence offsets were within 0.38 eV, but 19 missed by over 1 eV, and the worst by 3.9 eV. Sorted afterwards, those with a face that is said to be made neutral by a partly filled plane, or with a warning of a field, did no better than predicting no change, and those with a gap of over 6 eV were about 1.2 eV off. The work and the dipole are unchecked. About a fifth of the library was added after this comparison: most of its magnets, ordered alloys and semimetals, every crystal of over 24 atoms, and those with Pr, Nd or a noble gas.", "properties": {"valence offset": {"bar": "missed, with a mean error in a change of 0.92 eV, against a bar of 0.35 and 1.76 for predicting no change", "least_change_taken_as_resolved": "0.95 eV"}, "conduction offset": {"bar": "missed, with a mean error in a change of 0.70 eV, against a bar of 0.35 and 1.42 for predicting no change", "least_change_taken_as_resolved": "0.95 eV"}}}, "warnings": ["Only those faces of Zn₃Mo₂O₉ that have small cells were tried, so it may have one of lower energy.", "Nothing tests how far the two crystals would react in time, or whether this interface could be grown. Other faces, endings or oxygen contents can give very different values."], "caution": "Some of these results are doubtful; see the notes after them.", "substrate": {"formula": "RuAl2", "space_group": "Fddd", "lattice_lengths_A": [4.699, 7.963, 8.772], "face": "(001)", "cells_in_the_ending": 1, "outer_planes_before_relaxing": "RuAl₂, RuAl₂ at 2.2 Å", "on_the_relaxed_bare_face": "each element's outermost atom lies at a depth of 0.0 Å for Al and 0.1 Å for Ru", "hse06_gap_eV": 0.59, "r2scan_rvv10_gap_without_spin_orbit_coupling_eV": 0.18, "spin_orbit_coupling_included": true, "bare_ionisation_energy_eV": 4.36, "bare_electron_affinity_eV": 3.76}, "film": {"formula": "Zn3Mo2O9", "space_group": "P2_1/m", "lattice_lengths_A": [7.721, 7.091, 8.348], "face": "(001)", "cells_in_the_ending": 1, "outer_planes_before_relaxing": "O₂, Mo₂O at 1.9 Å, Zn₂O₄ at 2.4 Å, O at 2.8 Å (the cut goes through a plane of O₃, and leaves it partly filled, with O₂)", "on_the_relaxed_bare_face": "each element's outermost atom lies at a depth of 0.0 Å for O, 1.6 Å for Mo and 2.3 Å for Zn", "note": "The lattice lengths are the unstrained crystal's, and the bare levels the strained film's.", "hse06_gap_eV": 4.4, "r2scan_rvv10_gap_without_spin_orbit_coupling_eV": 3.17, "spin_orbit_coupling_included": true, "bare_ionisation_energy_eV": 8.87, "bare_electron_affinity_eV": 4.47}, "fit": "2 cells of Zn₃Mo₂O₉(001) on 6 of RuAl₂(001), with [100] along [010], in 112.3 Å² and 366 atoms; the film is strained by +3.1% and −0.6% in the plane and −1.1% along its normal", "values": {"valence_offset_eV": -2.99, "conduction_offset_eV": 0.82, "work_of_separation_J_per_m2": 1.31, "shortest_distance_across_A": 1.82, "interface_dipole_eV": 1.52, "alignment": "straddling (type I), with the lower conduction edge in RuAl₂ and the higher valence edge in RuAl₂"}, "standard_errors": {"work_of_separation_J_per_m2": 0.07, "valence_offset_eV": 0.27, "conduction_offset_eV": 0.27, "interface_dipole_eV": 0.88, "shortest_distance_across_A": 0.03}, "definitions": {"valence_offset_eV": "The film's valence edge less the substrate's.", "conduction_offset_eV": "The film's conduction edge less the substrate's.", "work_of_separation_J_per_m2": "The energy to part the interface into two relaxed slabs, with the film still strained.", "shortest_distance_across_A": "The shortest distance between an atom of the substrate and one of the film.", "interface_dipole_eV": "How far joining raises the film's levels against the substrate's, from where a common vacuum level puts them.", "standard_errors": "Rough allowances for tied endings, a field in a slab, charge in r²SCAN's bands or a semimetal's gap on the k-mesh. They aren't statistical, and leave out the method's own error."}, "search": ["the learned potential PET-MAD, with D3's dispersion, relaxed 48 placings of 3 pairs of endings, and has a work of separation of 1.24 J/m² for this one", "RuAl₂ ends, before relaxing and in one cell of its face, in RuAl₂, RuAl₂ at 2.2 Å", "Zn₃Mo₂O₉ ends, before relaxing and in one cell of its face, in O₂, Mo₂O at 1.9 Å, Zn₂O₄ at 2.4 Å, O at 2.8 Å (the cut goes through a plane of O₃, and leaves it partly filled, with O₂)"], "other_endings": ["in the same DFT with Zn₃Mo₂O₉ ending in O, Zn₂O₄ at 0.4 Å, Mo₂O at 0.9 Å, O₂ at 2.4 Å, which ranks 0.13 J/m² behind: valence offset −3.52 eV, conduction offset +0.29 eV, dipole −0.24 eV and work of separation 1.18 J/m², with a bare ionisation energy of 7.64 eV for Zn₃Mo₂O₉ and O–Al nearest across (its joined cell's furthest atom, of O, moved 1.25 Å; less sure, for next to no gap in the joined cell, states deep in a bare slab's gap, a rearranged joined cell and the start of a reaction or of mixing)", "in the same DFT with Zn₃Mo₂O₉ ending in Zn₂O₂, O at 1.2 Å, Zn₂O₄ at 1.6 Å, Mo₂O at 2.1 Å, which ranks 0.22 J/m² behind: valence offset −3.64 eV, conduction offset +0.17 eV, dipole −0.68 eV and work of separation 1.09 J/m², with a bare ionisation energy of 7.32 eV for Zn₃Mo₂O₉ and O–Al nearest across (its joined cell's furthest atom, of O, moved 2.90 Å; less sure, for a field in a slab, states deep in a bare slab's gap, a rearranged joined cell and the start of a reaction or of mixing)", "another pair of endings ties with the first, in this ranking or in the potential's alone, so its values could have come first"], "bonding": "shortest distance across 1.82 Å (O–Al, the film's atom first); contacts within 1.17 times their covalent radii and 0.7 Å of both atoms' shortest: O–Al 8.9 per nm² at 1.82–2.03 Å, O–Ru 3.6 per nm² at 2.12–2.28 Å, Mo–Ru 1.8 per nm² at 2.40–2.55 Å, Zn–Ru 2.7 per nm² at 2.55–2.94 Å", "structure": {"cell_A": [[6.857, 4.047, 0.0], [-7.166, 12.141, 0.0], [0.0, 0.0, 60.48]], "symbols": "Ru Al Al Ru Al Al Ru Al Al Ru Al Al Ru Al Al Ru Al Al Ru Al Al Ru Al Al Ru Al Al Ru Al Al Ru Al Al Ru Al Al Ru Al Al Ru Al Al Ru Al Al Ru Al Al Ru Al Al Ru Al Al Ru Al Al Ru Al Al Ru Al Al Ru Al Al Ru Al Al Ru Al Al Ru Al Al Ru Al Al Ru Al Al Ru Al Al Ru Al Al Ru Al Al Ru Al Al Ru Al Al Ru Al Al Ru Al Al Ru Al Al Ru Al Al Ru Al Al Ru Al Al Ru Al Al Ru Al Al Ru Al Al Ru Al Al Ru Al Al Ru Al Al Ru Al Al Ru Al Al Ru Al Al Ru Al Al Ru Al Al Ru Al Al Ru Al Al Ru Al Al Ru Al Al Ru Al Al Ru Al Al Ru Al Al Ru Al Al Ru Al Al Ru Al Al Ru Al Al Ru Al Al Ru Al Al Ru Al Al Ru Al Al Ru Al Al Ru Al Al O O Mo Mo O Zn O O Zn O O O O Zn Zn O O O O Zn O O Zn O Mo Mo O O O O Mo Mo O Zn O O Zn O O O O Zn Zn O O O O Zn O O Zn O Mo Mo O O O O Mo Mo O Zn O O Zn O O O O Zn Zn O O O O Zn O O Zn O Mo Mo O O O O Mo Mo O Zn O O Zn O O O O Zn Zn O O O O Zn O O Zn O Mo Mo O O O O Mo Mo O Zn O O Zn O O O O Zn Zn O O O O Zn O O Zn O Mo Mo O O O O Mo Mo O Zn O O Zn O O O O Zn Zn O O O O Zn O O Zn O Mo Mo O O", "substrate_atoms": 198, "positions_from_the_learned_potential_A": [[-3.66, 10.11, 7.97], [-1.29, 8.75, 7.77], [-1.41, 11.48, 7.77], [2.08, 12.14, 10.12], [-2.52, 9.42, 10.04], [-0.19, 10.81, 10.04], [-2.47, 8.09, 12.27], [-2.49, 10.8, 12.24], [-0.21, 9.43, 12.24], [-1.35, 10.12, 14.43], [0.91, 11.45, 14.43], [-3.61, 8.79, 14.43], [-3.66, 10.12, 16.63], [-1.29, 8.79, 16.63], [-1.4, 11.45, 16.63], [-4.78, 8.09, 18.82], [-2.52, 9.43, 18.82], [-0.18, 10.81, 18.82], [-2.47, 8.09, 21.01], [-2.49, 10.81, 21.01], [-0.21, 9.43, 21.01], [-1.35, 10.12, 23.21], [0.91, 11.45, 23.21], [-3.61, 8.79, 23.21], [-3.65, 10.12, 25.37], [-1.29, 8.78, 25.41], [-1.41, 11.45, 25.38], [-4.73, 8.11, 27.54], [-2.49, 9.51, 27.62], [-0.14, 10.83, 27.54], [-2.39, 8.18, 29.67], [-2.36, 10.89, 30.03], [-0.14, 9.4, 29.76], [-1.43, 14.16, 7.97], [0.94, 12.8, 7.77], [-6.04, 11.48, 7.77], [-2.54, 12.14, 10.12], [-0.28, 13.46, 10.04], [-4.81, 10.81, 10.04], [-0.23, 12.14, 12.27], [-0.25, 14.85, 12.24], [-4.83, 9.43, 12.24], [-5.97, 10.12, 14.43], [-3.71, 11.45, 14.43], [-1.37, 12.83, 14.43], [-1.43, 14.16, 16.63], [0.94, 12.83, 16.63], [-6.03, 11.45, 16.63], [-2.54, 12.14, 18.82], [-0.29, 13.47, 18.82], [-4.8, 10.81, 18.82], [-0.23, 12.14, 21.01], [-0.25, 14.86, 21.01], [-4.83, 9.43, 21.01], [-5.97, 10.12, 23.21], [-3.71, 11.45, 23.21], [-1.37, 12.83, 23.21], [-1.42, 14.17, 25.37], [0.94, 12.84, 25.41], [-6.03, 11.45, 25.4], [-2.54, 12.14, 27.54], [-0.3, 13.55, 27.61], [-4.79, 10.8, 27.58], [-0.18, 12.14, 29.58], [-0.26, 14.81, 30.08], [-4.62, 9.4, 29.81], [-1.27, 6.07, 7.97], [1.1, 4.7, 7.77], [0.98, 7.43, 7.77], [4.47, 8.09, 10.12], [-0.13, 5.37, 10.04], [2.2, 6.77, 10.04], [-0.08, 4.04, 12.27], [-0.1, 6.76, 12.24], [2.18, 5.38, 12.24], [1.04, 6.07, 14.43], [3.3, 7.4, 14.43], [-1.22, 4.74, 14.43], [-1.27, 6.07, 16.63], [1.09, 4.74, 16.63], [0.99, 7.4, 16.63], [-2.39, 4.05, 18.82], [-0.13, 5.38, 18.82], [2.21, 6.76, 18.82], [-0.08, 4.05, 21.01], [-0.1, 6.76, 21.01], [2.18, 5.38, 21.01], [1.04, 6.07, 23.21], [3.3, 7.4, 23.21], [-1.22, 4.74, 23.21], [-1.27, 6.07, 25.38], [1.06, 4.75, 25.42], [1.01, 7.4, 25.41], [4.46, 8.1, 27.55], [-0.15, 5.38, 27.69], [2.19, 6.66, 27.67], [-0.02, 3.94, 29.81], [-0.2, 6.8, 30.02], [2.16, 5.39, 30.32], [0.96, 10.11, 7.97], [3.33, 8.75, 7.77], [-3.65, 7.43, 7.77], [-0.16, 8.09, 10.12], [2.11, 9.42, 10.04], [-2.42, 6.77, 10.04], [2.16, 8.09, 12.27], [2.14, 10.8, 12.24], [-2.45, 5.38, 12.24], [3.27, 10.12, 14.43], [-1.33, 7.4, 14.43], [1.02, 8.79, 14.43], [0.96, 10.12, 16.63], [3.33, 8.79, 16.63], [-3.64, 7.4, 16.63], [-0.15, 8.09, 18.82], [2.1, 9.43, 18.82], [-2.41, 6.76, 18.82], [2.16, 8.09, 21.01], [2.13, 10.81, 21.01], [-2.44, 5.38, 21.01], [3.27, 10.12, 23.21], [-1.33, 7.4, 23.21], [1.02, 8.79, 23.21], [0.97, 10.12, 25.37], [3.35, 8.79, 25.38], [-3.63, 7.41, 25.39], [-0.14, 8.07, 27.54], [2.09, 9.4, 27.54], [-2.39, 6.79, 27.57], [2.12, 8.08, 29.67], [2.17, 10.82, 29.75], [-2.57, 5.39, 29.77], [1.12, 2.02, 7.97], [-3.68, 12.8, 7.77], [3.36, 3.39, 7.77], [-0.31, 16.18, 10.12], [-4.91, 13.46, 10.04], [4.59, 2.72, 10.04], [-4.86, 12.14, 12.27], [2.29, 2.71, 12.24], [-2.6, 13.47, 12.24], [3.43, 2.02, 14.43], [5.69, 3.36, 14.43], [1.17, 0.69, 14.43], [1.12, 2.02, 16.63], [-3.68, 12.83, 16.63], [3.37, 3.36, 16.63], [0.0, 0.0, 18.82], [2.26, 1.33, 18.82], [-2.57, 14.86, 18.82], [-4.85, 12.14, 21.01], [2.29, 2.72, 21.01], [-2.6, 13.47, 21.01], [3.43, 2.02, 23.21], [5.69, 3.36, 23.21], [1.17, 0.69, 23.21], [1.1, 2.02, 25.38], [-3.69, 12.84, 25.39], [3.33, 3.37, 25.37], [-0.31, 16.18, 27.58], [2.24, 1.33, 27.6], [4.56, 2.71, 27.5], [-4.84, 12.07, 29.76], [2.28, 2.8, 29.8], [-2.54, 13.48, 29.68], [3.35, 6.07, 7.97], [5.72, 4.7, 7.77], [-1.26, 3.39, 7.77], [2.23, 4.04, 10.12], [4.49, 5.37, 10.04], [-0.04, 2.72, 10.04], [4.54, 4.04, 12.27], [4.52, 6.76, 12.24], [-0.06, 1.33, 12.24], [5.66, 6.07, 14.43], [1.06, 3.36, 14.43], [3.41, 4.74, 14.43], [3.35, 6.07, 16.63], [5.72, 4.74, 16.63], [-1.25, 3.36, 16.63], [2.23, 4.05, 18.82], [4.49, 5.38, 18.82], [-0.02, 2.72, 18.82], [4.55, 4.05, 21.01], [4.52, 6.76, 21.01], [-0.05, 1.33, 21.01], [5.66, 6.07, 23.21], [1.06, 3.36, 23.21], [3.41, 4.74, 23.21], [3.34, 6.07, 25.37], [5.73, 4.73, 25.38], [-1.25, 3.34, 25.4], [2.22, 4.01, 27.54], [4.48, 5.38, 27.52], [-0.03, 2.71, 27.63], [4.47, 4.08, 29.63], [4.43, 6.78, 29.7], [0.09, 1.34, 29.87], [0.54, 10.76, 52.71], [-1.64, 5.39, 52.67], [0.92, 10.98, 51.09], [-1.38, 5.53, 51.02], [-4.4, 7.84, 50.99], [-2.86, 8.75, 50.41], [0.18, 4.68, 50.59], [-1.37, 7.3, 50.59], [2.5, 7.83, 50.09], [-0.44, 11.94, 50.34], [1.1, 9.33, 50.34], [-2.73, 4.73, 50.17], [-1.84, 9.35, 48.88], [-0.27, 8.23, 48.96], [1.54, 5.19, 48.98], [1.28, 7.09, 48.78], [2.27, 11.77, 47.68], [-0.15, 4.61, 47.43], [-1.6, 7.05, 47.43], [-2.92, 8.72, 47.36], [-0.6, 11.73, 47.26], [0.85, 9.28, 47.26], [2.16, 7.61, 47.11], [3.85, 8.59, 46.95], [0.95, 10.99, 46.8], [-1.52, 5.45, 46.67], [-2.76, 8.81, 45.44], [1.6, 7.29, 45.3], [1.24, 11.16, 45.08], [-1.27, 5.59, 44.93], [-2.51, 8.95, 43.71], [1.88, 7.46, 43.57], [-1.02, 9.85, 43.43], [0.66, 10.83, 43.24], [3.43, 6.74, 43.12], [2.0, 9.18, 43.12], [-1.11, 5.69, 43.0], [-3.88, 9.78, 42.94], [-2.47, 7.33, 42.96], [0.57, 6.66, 42.7], [1.54, 11.35, 41.56], [3.11, 10.23, 41.52], [4.9, 7.19, 41.52], [-2.17, 5.06, 41.48], [-1.21, 9.75, 40.34], [3.25, 6.63, 40.09], [1.84, 9.07, 40.07], [0.48, 10.72, 40.03], [-4.07, 9.66, 39.92], [-2.63, 7.23, 39.92], [-1.29, 5.58, 39.8], [0.39, 6.55, 39.61], [-2.51, 8.95, 39.46], [1.88, 7.46, 39.33], [0.64, 10.81, 38.1], [-1.86, 5.24, 37.96], [-2.22, 9.12, 37.74], [2.13, 7.6, 37.59], [0.88, 10.95, 36.37], [-1.58, 5.42, 36.23], [-4.4, 7.69, 36.24], [-2.83, 8.75, 35.86], [0.01, 4.75, 35.96], [-1.43, 7.14, 35.82], [2.37, 7.69, 35.6], [-0.5, 11.78, 35.65], [0.99, 9.3, 35.65], [4.08, 8.69, 35.11], [-1.91, 9.22, 34.09], [-0.29, 8.27, 34.47], [1.47, 5.2, 34.15], [1.18, 7.13, 34.01], [1.56, 12.29, 33.83], [-0.39, 4.52, 33.38], [-2.52, 6.73, 33.11], [-2.33, 8.56, 32.21], [-1.02, 11.64, 32.74], [1.06, 9.73, 32.78], [1.67, 7.79, 32.18], [3.61, 7.95, 32.53], [0.75, 11.45, 32.6], [-1.99, 5.07, 32.85], [1.54, 12.12, 31.0], [-1.26, 5.39, 31.06], [4.13, 4.69, 52.71], [-5.22, 11.46, 52.67], [4.51, 4.91, 51.09], [-4.96, 11.6, 51.02], [-0.82, 1.77, 50.99], [0.72, 2.68, 50.41], [-3.4, 10.75, 50.59], [-4.95, 13.37, 50.59], [-1.08, 13.9, 50.09], [3.14, 5.87, 50.34], [4.68, 3.26, 50.34], [-6.32, 10.8, 50.17], [1.74, 3.28, 48.88], [3.31, 2.16, 48.96], [-2.04, 11.27, 48.98], [-2.31, 13.16, 48.78], [5.85, 5.7, 47.68], [-3.73, 10.68, 47.43], [-5.19, 13.12, 47.43], [0.67, 2.65, 47.36], [2.99, 5.66, 47.26], [4.44, 3.21, 47.26], [-1.42, 13.68, 47.11], [0.27, 14.66, 46.95], [4.53, 4.92, 46.8], [-5.1, 11.52, 46.67], [0.82, 2.74, 45.44], [-1.99, 13.36, 45.3], [4.82, 5.09, 45.08], [-4.86, 11.66, 44.93], [1.07, 2.88, 43.71], [-1.7, 13.53, 43.57], [2.56, 3.78, 43.43], [4.25, 4.76, 43.24], [-0.15, 12.81, 43.12], [-1.59, 15.25, 43.12], [-4.69, 11.76, 43.0], [-0.3, 3.71, 42.94], [1.11, 1.26, 42.96], [-3.01, 12.73, 42.7], [5.12, 5.28, 41.56], [6.7, 4.16, 41.52], [1.32, 13.26, 41.52], [-5.75, 11.13, 41.48], [2.37, 3.68, 40.34], [-0.33, 12.7, 40.09], [-1.75, 15.15, 40.07], [4.06, 4.65, 40.03], [-0.48, 3.59, 39.92], [0.95, 1.16, 39.92], [-4.88, 11.65, 39.8], [-3.19, 12.62, 39.61], [1.07, 2.87, 39.46], [-1.7, 13.53, 39.33], [4.22, 4.74, 38.1], [-5.45, 11.31, 37.96], [1.36, 3.05, 37.74], [-1.46, 13.67, 37.59], [4.47, 4.88, 36.37], [-5.16, 11.49, 36.23], [-0.9, 1.73, 36.07], [0.77, 2.75, 35.9], [-3.63, 10.65, 35.79], [-5.06, 13.22, 35.84], [-1.29, 13.7, 35.67], [3.1, 5.74, 35.55], [4.54, 3.27, 35.66], [0.35, 14.8, 35.37], [1.65, 3.26, 34.2], [3.19, 2.17, 34.42], [-2.42, 11.11, 34.21], [-2.53, 13.06, 34.29], [5.41, 5.86, 32.81], [-4.09, 10.72, 32.91], [1.39, 0.9, 32.93], [0.54, 2.83, 32.47], [2.59, 5.28, 32.22], [4.37, 3.08, 32.83], [-1.83, 13.48, 32.5], [0.03, 14.3, 32.05], [4.34, 4.69, 32.08], [-5.45, 11.51, 32.16], [6.13, 4.17, 30.95], [-3.02, 12.35, 31.04]], "relaxed_positions_A": [[-3.66, 10.11, 7.97], [-1.29, 8.75, 7.77], [-1.41, 11.48, 7.77], [2.08, 12.14, 10.12], [-2.52, 9.42, 10.04], [-0.19, 10.81, 10.04], [-2.47, 8.09, 12.27], [-2.49, 10.8, 12.24], [-0.21, 9.43, 12.24], [-1.35, 10.12, 14.43], [0.91, 11.45, 14.43], [-3.61, 8.79, 14.43], [-3.66, 10.12, 16.63], [-1.29, 8.79, 16.63], [-1.4, 11.45, 16.63], [-4.78, 8.09, 18.82], [-2.52, 9.43, 18.82], [-0.18, 10.81, 18.82], [-2.47, 8.09, 21.01], [-2.49, 10.81, 21.01], [-0.21, 9.43, 21.01], [-1.35, 10.12, 23.21], [0.91, 11.45, 23.21], [-3.61, 8.79, 23.21], [-3.66, 10.11, 25.39], [-1.3, 8.78, 25.42], [-1.42, 11.45, 25.39], [-4.77, 8.1, 27.58], [-2.5, 9.52, 27.66], [-0.15, 10.82, 27.56], [-2.41, 8.18, 29.74], [-2.57, 10.9, 30.14], [-0.2, 9.35, 29.82], [-1.43, 14.16, 7.97], [0.94, 12.8, 7.77], [-6.04, 11.48, 7.77], [-2.54, 12.14, 10.12], [-0.28, 13.46, 10.04], [-4.81, 10.81, 10.04], [-0.23, 12.14, 12.27], [-0.25, 14.85, 12.24], [-4.83, 9.43, 12.24], [-5.97, 10.12, 14.43], [-3.71, 11.45, 14.43], [-1.37, 12.83, 14.43], [-1.43, 14.16, 16.63], [0.94, 12.83, 16.63], [-6.03, 11.45, 16.63], [-2.54, 12.14, 18.82], [-0.29, 13.47, 18.82], [-4.8, 10.81, 18.82], [-0.23, 12.14, 21.01], [-0.25, 14.86, 21.01], [-4.83, 9.43, 21.01], [-5.97, 10.12, 23.21], [-3.71, 11.45, 23.21], [-1.37, 12.83, 23.21], [-1.43, 14.16, 25.39], [0.91, 12.84, 25.42], [-6.05, 11.46, 25.4], [-2.55, 12.14, 27.59], [-0.31, 13.53, 27.66], [-4.81, 10.79, 27.55], [-0.25, 12.11, 29.66], [-0.3, 14.89, 30.11], [-4.71, 9.38, 29.78], [-1.27, 6.07, 7.97], [1.1, 4.7, 7.77], [0.98, 7.43, 7.77], [4.47, 8.09, 10.12], [-0.13, 5.37, 10.04], [2.2, 6.77, 10.04], [-0.08, 4.04, 12.27], [-0.1, 6.76, 12.24], [2.18, 5.38, 12.24], [1.04, 6.07, 14.43], [3.3, 7.4, 14.43], [-1.22, 4.74, 14.43], [-1.27, 6.07, 16.63], [1.09, 4.74, 16.63], [0.99, 7.4, 16.63], [-2.39, 4.05, 18.82], [-0.13, 5.38, 18.82], [2.21, 6.76, 18.82], [-0.08, 4.05, 21.01], [-0.1, 6.76, 21.01], [2.18, 5.38, 21.01], [1.04, 6.07, 23.21], [3.3, 7.4, 23.21], [-1.22, 4.74, 23.21], [-1.27, 6.07, 25.4], [1.06, 4.75, 25.43], [1.01, 7.4, 25.43], [4.45, 8.11, 27.59], [-0.16, 5.38, 27.68], [2.18, 6.66, 27.73], [-0.03, 3.95, 29.86], [-0.14, 6.77, 30.0], [2.19, 5.39, 30.45], [0.96, 10.11, 7.97], [3.33, 8.75, 7.77], [-3.65, 7.43, 7.77], [-0.16, 8.09, 10.12], [2.11, 9.42, 10.04], [-2.42, 6.77, 10.04], [2.16, 8.09, 12.27], [2.14, 10.8, 12.24], [-2.45, 5.38, 12.24], [3.27, 10.12, 14.43], [-1.33, 7.4, 14.43], [1.02, 8.79, 14.43], [0.96, 10.12, 16.63], [3.33, 8.79, 16.63], [-3.64, 7.4, 16.63], [-0.15, 8.09, 18.82], [2.1, 9.43, 18.82], [-2.41, 6.76, 18.82], [2.16, 8.09, 21.01], [2.13, 10.81, 21.01], [-2.44, 5.38, 21.01], [3.27, 10.12, 23.21], [-1.33, 7.4, 23.21], [1.02, 8.79, 23.21], [0.96, 10.11, 25.38], [3.34, 8.79, 25.38], [-3.65, 7.4, 25.39], [-0.15, 8.07, 27.58], [2.09, 9.39, 27.55], [-2.41, 6.81, 27.58], [2.09, 8.12, 29.75], [2.09, 10.81, 29.76], [-2.6, 5.42, 29.76], [1.12, 2.02, 7.97], [-3.68, 12.8, 7.77], [3.36, 3.39, 7.77], [-0.31, 16.18, 10.12], [-4.91, 13.46, 10.04], [4.59, 2.72, 10.04], [-4.86, 12.14, 12.27], [2.29, 2.71, 12.24], [-2.6, 13.47, 12.24], [3.43, 2.02, 14.43], [5.69, 3.36, 14.43], [1.17, 0.69, 14.43], [1.12, 2.02, 16.63], [-3.68, 12.83, 16.63], [3.37, 3.36, 16.63], [0.0, 0.0, 18.82], [2.26, 1.33, 18.82], [-2.57, 14.86, 18.82], [-4.85, 12.14, 21.01], [2.29, 2.72, 21.01], [-2.6, 13.47, 21.01], [3.43, 2.02, 23.21], [5.69, 3.36, 23.21], [1.17, 0.69, 23.21], [1.1, 2.02, 25.4], [-3.7, 12.84, 25.41], [3.34, 3.36, 25.4], [-0.35, 16.18, 27.6], [2.23, 1.33, 27.62], [4.57, 2.69, 27.56], [-4.9, 12.02, 29.74], [2.23, 2.81, 29.88], [-2.79, 13.48, 29.78], [3.35, 6.07, 7.97], [5.72, 4.7, 7.77], [-1.26, 3.39, 7.77], [2.23, 4.04, 10.12], [4.49, 5.37, 10.04], [-0.04, 2.72, 10.04], [4.54, 4.04, 12.27], [4.52, 6.76, 12.24], [-0.06, 1.33, 12.24], [5.66, 6.07, 14.43], [1.06, 3.36, 14.43], [3.41, 4.74, 14.43], [3.35, 6.07, 16.63], [5.72, 4.74, 16.63], [-1.25, 3.36, 16.63], [2.23, 4.05, 18.82], [4.49, 5.38, 18.82], [-0.02, 2.72, 18.82], [4.55, 4.05, 21.01], [4.52, 6.76, 21.01], [-0.05, 1.33, 21.01], [5.66, 6.07, 23.21], [1.06, 3.36, 23.21], [3.41, 4.74, 23.21], [3.34, 6.07, 25.4], [5.71, 4.73, 25.39], [-1.26, 3.35, 25.41], [2.21, 4.03, 27.58], [4.48, 5.37, 27.55], [-0.04, 2.71, 27.63], [4.43, 4.09, 29.7], [4.39, 6.79, 29.73], [0.06, 1.37, 29.86], [0.57, 10.74, 52.81], [-1.62, 5.36, 52.77], [0.95, 10.96, 51.18], [-1.36, 5.5, 51.12], [-4.38, 7.81, 51.08], [-2.84, 8.72, 50.51], [0.2, 4.66, 50.69], [-1.35, 7.28, 50.68], [2.53, 7.8, 50.18], [-0.42, 11.91, 50.44], [1.12, 9.3, 50.44], [-2.71, 4.7, 50.27], [-1.82, 9.32, 48.97], [-0.25, 8.2, 49.06], [1.56, 5.17, 49.07], [1.3, 7.07, 48.88], [2.29, 11.74, 47.78], [-0.13, 4.59, 47.52], [-1.58, 7.03, 47.52], [-2.9, 8.7, 47.46], [-0.58, 11.7, 47.36], [0.88, 9.25, 47.35], [2.18, 7.58, 47.21], [3.87, 8.56, 47.05], [0.97, 10.96, 46.9], [-1.49, 5.42, 46.77], [-2.74, 8.78, 45.54], [1.62, 7.26, 45.4], [1.26, 11.14, 45.18], [-1.25, 5.56, 45.03], [-2.49, 8.92, 43.81], [1.9, 7.44, 43.67], [-1.0, 9.82, 43.53], [0.69, 10.8, 43.34], [3.46, 6.71, 43.22], [2.02, 9.15, 43.22], [-1.09, 5.66, 43.1], [-3.86, 9.75, 43.04], [-2.45, 7.31, 43.06], [0.6, 6.63, 42.8], [1.56, 11.32, 41.66], [3.14, 10.2, 41.61], [4.93, 7.16, 41.62], [-2.15, 5.03, 41.57], [-1.19, 9.73, 40.44], [3.27, 6.61, 40.19], [1.86, 9.05, 40.17], [0.5, 10.69, 40.13], [-4.04, 9.64, 40.02], [-2.61, 7.2, 40.01], [-1.27, 5.55, 39.89], [0.42, 6.52, 39.7], [-2.49, 8.92, 39.56], [1.91, 7.43, 39.43], [0.66, 10.79, 38.2], [-1.84, 5.22, 38.06], [-2.2, 9.1, 37.84], [2.15, 7.57, 37.69], [0.91, 10.93, 36.47], [-1.55, 5.4, 36.33], [-4.35, 7.61, 36.33], [-2.82, 8.71, 35.9], [0.02, 4.69, 36.06], [-1.4, 7.12, 35.91], [2.37, 7.67, 35.68], [-0.41, 11.86, 35.77], [0.93, 9.27, 35.77], [4.06, 8.67, 35.3], [-1.86, 9.21, 34.18], [-0.28, 8.22, 34.53], [1.56, 5.19, 34.19], [1.23, 7.12, 34.08], [1.99, 12.47, 33.88], [-0.37, 4.66, 33.49], [-2.5, 6.74, 33.2], [-2.37, 8.63, 32.29], [-0.62, 11.65, 33.1], [1.47, 9.8, 33.01], [1.78, 7.82, 32.25], [3.72, 7.92, 32.72], [1.11, 11.49, 32.81], [-1.93, 5.12, 32.83], [1.5, 12.08, 31.04], [-1.27, 5.46, 31.06], [4.15, 4.66, 52.81], [-5.2, 11.43, 52.77], [4.53, 4.88, 51.18], [-4.94, 11.57, 51.12], [-0.79, 1.74, 51.08], [0.74, 2.65, 50.51], [-3.38, 10.73, 50.69], [-4.93, 13.35, 50.68], [-1.06, 13.87, 50.18], [3.16, 5.84, 50.44], [4.7, 3.23, 50.44], [-6.29, 10.77, 50.27], [1.76, 3.25, 48.97], [3.33, 2.13, 49.06], [-2.02, 11.24, 49.07], [-2.29, 13.14, 48.88], [5.88, 5.67, 47.78], [-3.71, 10.66, 47.52], [-5.16, 13.1, 47.52], [0.69, 2.63, 47.46], [3.01, 5.63, 47.36], [4.46, 3.18, 47.35], [-1.4, 13.65, 47.21], [0.29, 14.64, 47.05], [4.55, 4.89, 46.9], [-5.08, 11.5, 46.77], [0.84, 2.71, 45.54], [-1.97, 13.33, 45.4], [4.84, 5.07, 45.18], [-4.83, 11.63, 45.03], [1.09, 2.85, 43.81], [-1.68, 13.51, 43.67], [2.58, 3.75, 43.53], [4.27, 4.73, 43.34], [-0.13, 12.78, 43.22], [-1.56, 15.23, 43.22], [-4.67, 11.73, 43.1], [-0.27, 3.68, 43.04], [1.14, 1.24, 43.06], [-2.99, 12.7, 42.8], [5.14, 5.25, 41.66], [6.72, 4.13, 41.61], [1.34, 13.24, 41.62], [-5.73, 11.1, 41.57], [2.4, 3.66, 40.44], [-0.31, 12.68, 40.19], [-1.73, 15.12, 40.17], [4.08, 4.62, 40.13], [-0.46, 3.57, 40.02], [0.98, 1.13, 40.01], [-4.85, 11.62, 39.89], [-3.17, 12.59, 39.7], [1.09, 2.85, 39.56], [-1.68, 13.5, 39.43], [4.24, 4.72, 38.2], [-5.42, 11.29, 38.06], [1.38, 3.03, 37.84], [-1.44, 13.64, 37.69], [4.49, 4.86, 36.47], [-5.14, 11.47, 36.33], [-0.86, 1.68, 36.18], [0.79, 2.74, 35.96], [-3.62, 10.64, 35.84], [-5.03, 13.18, 35.91], [-1.31, 13.73, 35.76], [3.12, 5.71, 35.65], [4.55, 3.24, 35.78], [0.36, 14.79, 35.47], [1.63, 3.24, 34.26], [3.12, 2.04, 34.29], [-2.36, 11.1, 34.22], [-2.48, 13.03, 34.35], [5.54, 5.85, 32.91], [-3.77, 10.81, 32.71], [1.66, 0.99, 32.88], [0.51, 2.78, 32.5], [2.7, 5.25, 32.29], [4.51, 3.06, 32.97], [-1.49, 13.49, 32.72], [0.13, 14.38, 31.95], [4.46, 4.65, 32.19], [-5.25, 11.57, 32.07], [6.1, 4.26, 31.0], [-1.91, 12.45, 31.01]], "largest_force_eV_per_A": 0.029}, "notes_on_the_results": {"warnings": ["Alone, the slab of RuAl₂ has states deep in its gap, as a face that isn't fully reconstructed does. Its bare levels, the dipole and the work may therefore be far from a real surface's, and so may the line-up where the crystals hardly bond.", "Zn₃Mo₂O₉'s bare levels, and so the dipole, are those of its partly filled plane, and may be far from a real surface's. So may the line-up, where the crystals hardly bond.", "The joined cell has next to no gap in r²SCAN, so the offsets depend on how the states there are filled.", "The joined cell has rearranged, moving an atom of O in Zn₃Mo₂O₉ by 3.2 Å, and another search could end elsewhere.", "The crystals have begun to react or mix, and the values include that. These atoms have lost at least half of their shortest bonds to their own crystal, and are bonded to the other: 1 Zn of Zn₃Mo₂O₉ (from O to Ru) and 1 O of Zn₃Mo₂O₉ (from Mo to Al)."]}, "run_times": ["structure search with the learned potential PET-MAD and D3 (366 atoms): 1,856 s on 16 vCPUs (AMD EPYC).", "r²SCAN+rVV10 potentials and edges of a bulk crystal in our DFT code, 2 runs (6 to 28 atoms): 6 to 9 s each on 16 vCPUs (AMD EPYC).", "HSE06 band edges of a bulk crystal in our DFT code (6 atoms): 12 s on 16 vCPUs (Intel Xeon).", "HSE06 band edges of a bulk crystal in our DFT code (28 atoms): 12 s on 60 vCPUs (AMD EPYC).", "r²SCAN+rVV10 relaxation of a slab in our DFT code, 8 runs (168 to 366 atoms): 174 to 4,225 s each on 16 vCPUs (Intel Xeon).", "r²SCAN+rVV10 single point of a slab in our DFT code, 3 runs (366 atoms): 605 to 757 s each on 60 vCPUs (AMD EPYC, Intel Xeon).", "r²SCAN+rVV10 single point of a slab in our DFT code, 4 runs (168 to 198 atoms): 191 to 344 s each on 16 vCPUs (Intel Xeon)."]}